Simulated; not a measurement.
{"formula": "IrGa", "space_group": "C2/m", "property": "plasma frequency and Fermi velocity", "method": {"name": "r²SCAN", "program": "The DFT code and BoltzTraP2 26.3.1", "known_error": "In our tests on 28 metals, its plasma frequencies missed the measured ones by 13% in the median and were mostly too high, most of all in the magnets Fe and FeSn, at 1.7 and 2.6 times the measured."}, "notes": ["BoltzTraP2 interpolated the bands from 1334 irreducible k-points. The sums over the Fermi surface are at 300 K, without spin–orbit coupling. The plasma frequency is Drude's, unscreened. All electrons are taken to have one mean free path λ, which isn't calculated. Correlations that make electrons heavier are left out."], "values": {"plasma_frequency_eV": 4.77, "rms_fermi_velocity_1e5_m_per_s": 7.45, "resistivity_times_mean_free_path_1e-16_ohm_m2": 16.8, "lowest_plasma_frequency_eV": 3.1, "highest_plasma_frequency_eV": 5.59, "resistivity_times_mean_free_path_along_best_axis_1e-16_ohm_m2": 11.9, "resistivity_times_mean_free_path_along_worst_axis_1e-16_ohm_m2": 36.6}, "structure": {"cell": {"a": 17.69, "b": 2.958, "c": 4.333, "beta": 99.11}, "sites": [["Ir", "4i", 0.0595, 0, 0.2825], ["Ir", "4i", 0.1818, 0, 0.8277], ["Ga", "4i", 0.3136, 0, 0.6613], ["Ga", "4i", 0.4374, 0, 0.2136]], "relaxed_in": "r²SCAN", "starting_structure": "a guess, made by putting other elements into another crystal's structure, and relaxing or resizing it with learned potentials"}, "ground_state": {"method": "r²SCAN", "program": "dft", "energy_above_hull_meV_per_atom": 0, "magnetic_order": "none"}, "notes_on_the_results": {"notes": ["The plasma frequency is 5.59 eV along b, 5.23 along c and 3.10 normal to the bc plane, with a root mean square of 4.77. On their own k-mesh, these sums have 0.22 states per eV and atom at the Fermi level.", "The resistivity times λ is 11.9 × 10⁻¹⁶ Ω m² along b, 14.9 at 2° from c and 36.6 at 2° from the normal to the bc plane, with a harmonic mean of 16.8."]}, "run_times": {"this_property": ["r²SCAN single point with band energies, 5 runs (8 atoms, 405 k-points): from 9 s (bands at 180 k-points) to 20 s (bands at 1,334 k-points) on 16 vCPUs (AMD EPYC), summing to 65 s.", "BoltzTraP2, band interpolation and Boltzmann transport, 3 runs (8 atoms, 5 bands): from 7 s (180 irreducible k-points) to 12 s (1,334 irreducible k-points) on 4 vCPUs (AMD EPYC), summing to 30 s.", "Together these used 19 vCPU-minutes."]}}